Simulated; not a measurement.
{"series": "Core-level shifts of the host's atoms around a guest on a site of O next to La on a site of Zr in monoclinic ZrO₂", "what_changes": "the guest and the charge, and with them at times the shape or the kind of site", "about": "These values are gathered from the members' own records, and the series may have further members that aren't given here. A pair of members is compared in the methods that have both. The methods disagree on it if two put it in opposite orders, each by more than any stated margin, and it's otherwise too close to tell if one is within that margin. Signs are counted likewise. A percentage is null where the mean size is within the margin. Agreement between methods doesn't show that they're right.", "quantities": [{"quantity": "the O 1s shift of any O that is bonded to H, or else of the defect's own O, or else of the one whose bonds it changes most, or if our count of bonds finds none, of the one within 5.5 Å that has the largest initial-state shift, against its own site in the perfect crystal (or, if it's on none, the mean of the sites), in eV", "methods_and_checks": ["Each is a ΔSCF shift in VASP, with a whole core hole, on r²SCAN's structure in a cell of 144 sites, and is positive for a higher binding energy. A small v is a vacancy. This method missed its lab check: r²SCAN's shifts of hosts' atoms were a mean 56% off those measured for the same bonds at surfaces, at interfaces and in films, mostly too large at charged defects and too small at neutral ones, and its shifts of guests were 89% off. That of Si–H in silicon had the wrong sign, and no metal's line was checked."], "members": [{"member": "C_O–La_Zr(+3)", "note": "The O is on or near a site of its own, 1.3 Å from the nearest part of the defect, and has 1 C at 1.32 Å, 2 Zr at 2.30 to 2.32 Å and 1 La at 2.46 Å. The empty site of O is of kind 2 of 2, which has 3 Zr at 2.05 to 2.16 Å in the perfect crystal.", "r²SCAN": 3.41, "HSE06": 3.54, "PBEsol": 3.27}, {"member": "C_O–La_Zr(-1)", "note": "The O is on or near a site of its own, 2.3 Å from the nearest part of the defect, and has 2 Zr at 1.99 to 2.10 Å and 1 La at 2.32 Å. The site of O that holds C is of kind 1 of 2, which has 4 Zr at 2.15 to 2.27 Å in the perfect crystal. Another O's initial-state shift in r²SCAN is the other way, +1.20 eV against this one's -0.58.", "r²SCAN": -0.59, "HSE06": -0.63, "PBEsol": -0.56}, {"member": "Cl_O–La_Zr(+2)", "note": "The O is on or near a site of its own, 1.8 Å from the nearest part of the defect, and has 1 Cl at 1.81 Å, 2 Zr at 2.20 to 2.27 Å and 1 La at 2.43 Å. The empty site of O is of kind 2 of 2, which has 3 Zr at 2.05 to 2.16 Å in the perfect crystal.", "r²SCAN": 1.67, "HSE06": 1.76, "PBEsol": 1.59}, {"member": "Cl_O–La_Zr(0)", "note": "The O is on or near a site of its own, 2.2 Å from the nearest part of the defect, and has 2 Zr at 1.98 to 2.14 Å and 1 La at 2.25 Å. The site of O that holds Cl is of kind 2 of 2, which has 3 Zr at 2.05 to 2.16 Å in the perfect crystal. Another O's initial-state shift in r²SCAN is the other way, +0.41 eV against this one's -0.28.", "r²SCAN": -0.27, "HSE06": -0.29, "PBEsol": -0.26}, {"member": "F_O–La_Zr(0)", "note": "The O is on or near a site of its own, 2.3 Å from the nearest part of the defect, and has 2 Zr at 1.99 to 2.11 Å and 1 La at 2.25 Å. The site of O that holds F is of kind 2 of 2, which has 3 Zr at 2.05 to 2.16 Å in the perfect crystal. Another O's initial-state shift in r²SCAN is the other way, +0.30 eV against this one's -0.34.", "r²SCAN": -0.31, "HSE06": -0.33, "PBEsol": -0.29}], "agreement": {"margin": 0.1, "all methods": {"on_each_member's_sign": {"agree": 5, "disagree": 0}, "on_each_pair's_order": {"agree": 9, "disagree": 0, "too_close_to_tell": 1}}, "HSE06 against r²SCAN": {"on_each_member's_sign": {"agree": 5, "disagree": 0}, "on_each_pair's_order": {"agree": 9, "disagree": 0, "too_close_to_tell": 1}, "mean_difference": 0.028, "mean_absolute_difference_as_percent_of_the_mean_size": 4.8, "mean_absolute_difference_in_changes_between_members_as_percent_of_their_mean_size": 4.5}, "PBEsol against r²SCAN": {"on_each_member's_sign": {"agree": 5, "disagree": 0}, "on_each_pair's_order": {"agree": 9, "disagree": 0, "too_close_to_tell": 1}, "mean_difference": -0.032, "mean_absolute_difference_as_percent_of_the_mean_size": 4.5, "mean_absolute_difference_in_changes_between_members_as_percent_of_their_mean_size": 4.4}}}, {"quantity": "the Zr 3d shift of the defect's own Zr, or else of the one whose bonds it changes most, or if our count of bonds finds none, of the one within 5.5 Å that has the largest initial-state shift, against its own site in the perfect crystal (or, if it's on none, the mean of the sites), in eV", "methods_and_checks": ["Each is a ΔSCF shift in VASP, with a whole core hole, on r²SCAN's structure in a cell of 144 sites, and is positive for a higher binding energy. A small v is a vacancy. This method missed its lab check: r²SCAN's shifts of hosts' atoms were a mean 56% off those measured for the same bonds at surfaces, at interfaces and in films, mostly too large at charged defects and too small at neutral ones, and its shifts of guests were 89% off. That of Si–H in silicon had the wrong sign, and no metal's line was checked."], "members": [{"member": "C_O–La_Zr(+3)", "note": "The Zr is on or near a site of its own, 2.3 Å from the nearest part of the defect, and has 6 O at 2.09 to 2.22 Å and 1 C at 2.47 Å. The empty site of O is of kind 2 of 2, which has 3 Zr at 2.05 to 2.16 Å in the perfect crystal.", "r²SCAN": 0.52, "HSE06": 0.55, "PBEsol": 0.49}, {"member": "C_O–La_Zr(-1)", "note": "The Zr is on or near a site of its own, 2.1 Å from the nearest part of the defect, and has 6 O at 2.04 to 2.40 Å and 1 C at 2.10 Å. The site of O that holds C is of kind 1 of 2, which has 4 Zr at 2.15 to 2.27 Å in the perfect crystal.", "r²SCAN": -1.32, "HSE06": -1.39, "PBEsol": -1.22}, {"member": "Cl_O–La_Zr(+2)", "note": "The Zr is on or near a site of its own, 2.4 Å from the nearest part of the defect, and has 6 O at 2.01 to 2.22 Å and 1 Cl at 2.51 Å. The empty site of O is of kind 2 of 2, which has 3 Zr at 2.05 to 2.16 Å in the perfect crystal.", "r²SCAN": 0.57, "HSE06": 0.61, "PBEsol": 0.53}, {"member": "Cl_O–La_Zr(0)", "note": "The Zr is on or near a site of its own, 2.5 Å from the nearest part of the defect, and has 6 O at 2.05 to 2.30 Å and 1 Cl at 2.46 Å. A list of an atom's neighbours stops at twelve or fourteen, and may skip mere contacts, so more atoms can lie within its range of lengths. The site of O that holds Cl is of kind 2 of 2, which has 3 Zr at 2.05 to 2.16 Å in the perfect crystal. Another Zr's initial-state shift in r²SCAN is the other way, -0.18 eV against this one's +0.09.", "r²SCAN": 0.02, "HSE06": 0.03, "PBEsol": 0.0}, {"member": "F_O–La_Zr(0)", "note": "The Zr is on or near a site of its own, 2.2 Å from the nearest part of the defect, and has 6 O at 2.06 to 2.18 Å and 1 F at 2.19 Å. The site of O that holds F is of kind 2 of 2, which has 3 Zr at 2.05 to 2.16 Å in the perfect crystal. Another Zr's initial-state shift in r²SCAN is the other way, -0.17 eV against this one's +0.27.", "r²SCAN": 0.3, "HSE06": 0.32, "PBEsol": 0.28}], "agreement": {"margin": 0.1, "all methods": {"on_each_member's_sign": {"agree": 4, "disagree": 0, "too_close_to_tell": 1}, "on_each_pair's_order": {"agree": 9, "disagree": 0, "too_close_to_tell": 1}}, "HSE06 against r²SCAN": {"on_each_member's_sign": {"agree": 4, "disagree": 0, "too_close_to_tell": 1}, "on_each_pair's_order": {"agree": 9, "disagree": 0, "too_close_to_tell": 1}, "mean_difference": 0.006, "mean_absolute_difference_as_percent_of_the_mean_size": 6.2, "mean_absolute_difference_in_changes_between_members_as_percent_of_their_mean_size": 5.6}, "PBEsol against r²SCAN": {"on_each_member's_sign": {"agree": 4, "disagree": 0, "too_close_to_tell": 1}, "on_each_pair's_order": {"agree": 9, "disagree": 0, "too_close_to_tell": 1}, "mean_difference": -0.002, "mean_absolute_difference_as_percent_of_the_mean_size": 7.7, "mean_absolute_difference_in_changes_between_members_as_percent_of_their_mean_size": 6.8}}}]}